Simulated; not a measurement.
{"formula": "Sr5Hf3F22", "space_group": "P2_12_12", "property": "Bader charges", "method": {"name": "r²SCAN, with Bader's analysis of the density", "program": "our DFT code", "known_error": "In our tests on over 100 crystals, our DFT code's and VASP's mean charges of an element differed by 0.01 e in the median, and by about 0.3 e at most, in perchlorates, where our DFT code's match a calculation with all the electrons."}, "notes": ["Sites are numbered by element in the order of the structure's list, and are given only where an element's atoms differ by 0.05 e or more.", "A Bader charge is not an oxidation state: in a salt it's usually smaller, and in an alloy it also counts how the atoms share the space.", "Our own script averages the atoms' charges, and gives any maximum of the density on a bond between two like atoms of a non-metal or metalloid to those atoms.", "The values leave out spin–orbit coupling.", "The remaining notes are on the crystal's structure and ground state.", "The gap of a halide in r²SCAN is typically 25 to 35% too narrow, by our tests."], "values": {"mean_charges_e": {"Sr": 1.74, "Hf": 2.94, "F": -0.8}, "charges_of_unlike_sites_e": {"F1": -0.79, "F2": -0.79, "F3": -0.8, "F4": -0.79, "F5": -0.79, "F6": -0.8, "F7": -0.79, "F8": -0.79, "F9": -0.8, "F10": -0.84, "F11": -0.79}, "mean_basin_volumes_Å3": {"Sr": 15.9, "Hf": 9.3, "F": 13.4}}, "structure": {"cell": {"a": 7.621, "b": 10.304, "c": 10.243}, "sites": [["Sr", "2a", 0, 0, 0.0207], ["Sr", "2a", 0, 0, 0.4613], ["Sr", "2b", 0, 0.5, 0.937], ["Sr", "4c", 0.2356, 0.2945, 0.2534], ["Hf", "2b", 0, 0.5, 0.5385], ["Hf", "4c", 0.2463, 0.212, 0.7741], ["F", "4c", 0.0118, 0.2019, 0.875], ["F", "4c", 0.0292, 0.6575, 0.1244], ["F", "4c", 0.0651, 0.8409, 0.294], ["F", "4c", 0.068, 0.1536, 0.6344], ["F", "4c", 0.0892, 0.6096, 0.3703], ["F", "4c", 0.0912, 0.3896, 0.7063], ["F", "4c", 0.2109, 0.6084, 0.6003], ["F", "4c", 0.2123, 0.3927, 0.4737], ["F", "4c", 0.2159, 0.0177, 0.8301], ["F", "4c", 0.2363, 0.1127, 0.1148], ["F", "4c", 0.2403, 0.8455, 0.0752]], "relaxed_in": "r²SCAN", "starting_structure": "a guess, made by putting other elements into another crystal's structure, and relaxing or resizing it with learned potentials"}, "ground_state": {"method": "r²SCAN", "program": "our DFT code", "energy_above_hull_meV_per_atom": 0, "magnetic_order": "none"}, "run_times": {"this_property": ["Our DFT code, r²SCAN single point with Bader charges (60 atoms, 54 k-points): 95 s on 16 vCPUs (Intel Xeon)."]}}